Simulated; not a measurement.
{"material": "Pbam Bi₂Al₄O₉(010) on F-43m GaAs(110)", "family": "junctions of semiconductors and insulators", "design": {"substrate": "GaAs", "film": "Bi2Al4O9", "fit": 1}, "method": "One abrupt interface between two stoichiometric slabs in vacuum, at 0 K, with the film strained to the substrate. Indices are on the axes of each space group's standard setting. Each crystal was relaxed beforehand in r²SCAN+rVV10 in VASP. The learned potential PET-MAD ranked its faces and endings, and with D3 chose the arrangement, and but for magnetic metals and some other magnets set the film's thinning and inner displacements and each slab's far face, which DFT holds as they are. r²SCAN+rVV10 in our DFT code (PAW, 480 eV, dipole correction) relaxed up to 6 Å on each side of the interface, and the same atoms of each slab alone, for up to three pairs of endings. The values are those of the pair with the highest work of separation less the cost of its two cuts, which is the potential's less what the bare slabs gain in DFT. Band edges are those of the unstrained bulk crystals in HSE06, plus any spin–orbit shift from r²SCAN in VASP, lined up by the atoms' potentials in each slab's middle, and followed to the interface along any field there.", "check_against_measurements": {"summary": "The valence offsets were compared with published measurements on 103 pairs, whatever face was measured, and the conduction offsets on 40, many of them derived from measured gaps. They were 0.91 and 0.93 eV off (root mean square). Half of the valence offsets were within 0.38 eV, but 19 missed by over 1 eV, and the worst by 3.9 eV. Sorted afterwards, those with a face that is said to be made neutral by a partly filled plane, or with a warning of a field, did no better than predicting no change, and those with a gap of over 6 eV were about 1.2 eV off. The work and the dipole are unchecked. About a fifth of the library was added after this comparison: most of its magnets, ordered alloys and semimetals, every crystal of over 24 atoms, and those with Pr, Nd or a noble gas.", "properties": {"valence offset": {"bar": "missed, with a mean error in a change of 0.92 eV, against a bar of 0.35 and 1.76 for predicting no change", "least_change_taken_as_resolved": "0.95 eV"}, "conduction offset": {"bar": "missed, with a mean error in a change of 0.70 eV, against a bar of 0.35 and 1.42 for predicting no change", "least_change_taken_as_resolved": "0.95 eV"}}}, "known_limit": "Our DFT code often warns that a k-mesh, which is shifted off Γ, lacks the crystal's symmetry. For 107 bulk crystals with that warning, the HSE06 gaps were within 0.1 eV of VASP's. Its effect on the slabs is untested.", "warnings": ["Only those faces of Bi₂Al₄O₉ that have small cells were tried, so it may have one of lower energy.", "Nothing tests how far the two crystals would react in time, or whether this interface could be grown. Other faces, endings or oxygen contents can give very different values."], "substrate": {"formula": "GaAs", "space_group": "F-43m", "lattice_lengths_A": [5.65, 5.65, 5.65], "face": "(110)", "cells_in_the_ending": 1, "outer_planes_before_relaxing": "GaAs, GaAs at 2.0 Å", "on_the_relaxed_bare_face": "each element's outermost atom lies at a depth of 0.0 Å for As and 0.7 Å for Ga", "hse06_gap_eV": 1.31, "r2scan_rvv10_gap_without_spin_orbit_coupling_eV": 1.02, "spin_orbit_coupling_included": true, "bare_ionisation_energy_eV": 5.17, "bare_electron_affinity_eV": 3.86}, "film": {"formula": "Bi2Al4O9", "space_group": "Pbam", "lattice_lengths_A": [7.695, 8.102, 5.677], "face": "(010)", "cells_in_the_ending": 1, "outer_planes_before_relaxing": "Bi, O₂ at 0.3 Å, Al at 1.4 Å, O₂ at 2.1 Å", "on_the_relaxed_bare_face": "each element's outermost atom lies at a depth of 0.0 Å for Bi, 0.2 Å for O and 1.5 Å for Al", "note": "The lattice lengths are the unstrained crystal's, and the bare levels the strained film's.", "hse06_gap_eV": 3.86, "r2scan_rvv10_gap_without_spin_orbit_coupling_eV": 3.17, "spin_orbit_coupling_included": true, "bare_ionisation_energy_eV": 6.48, "bare_electron_affinity_eV": 2.62}, "fit": "1 cell of Bi₂Al₄O₉(010) on 2 of GaAs(110), with [001] along [001], in 45.1 Å² and 123 atoms; the film is strained by +3.8% and −0.5% in the plane and −1.4% along its normal", "values": {"valence_offset_eV": -2.59, "conduction_offset_eV": -0.03, "work_of_separation_J_per_m2": 0.45, "shortest_distance_across_A": 1.92, "interface_dipole_eV": -1.27, "alignment": "between types I and II, as the two conduction edges are nearly level"}, "standard_errors": {}, "definitions": {"valence_offset_eV": "The film's valence edge less the substrate's.", "conduction_offset_eV": "The film's conduction edge less the substrate's.", "work_of_separation_J_per_m2": "The energy to part the interface into two relaxed slabs, with the film still strained.", "shortest_distance_across_A": "The shortest distance between an atom of the substrate and one of the film.", "interface_dipole_eV": "How far joining raises the film's levels against the substrate's, from where a common vacuum level puts them."}, "search": ["the learned potential PET-MAD, with D3's dispersion, relaxed 32 placings, and has a work of separation of 0.42 J/m² for this one", "GaAs ends, before relaxing and in one cell of its face, in GaAs, GaAs at 2.0 Å", "Bi₂Al₄O₉ ends, before relaxing and in one cell of its face, in Bi, O₂ at 0.3 Å, Al at 1.4 Å, O₂ at 2.1 Å"], "other_endings": [], "bonding": "shortest distance across 1.92 Å (O–Ga, the film's atom first); contacts within 1.17 times their covalent radii and 0.7 Å of both atoms' shortest: O–Ga 2.2 per nm² at 1.92 Å, Bi–As 2.2 per nm² at 2.89 Å", "structure": {"cell_A": [[0.0, 5.65, 0.0], [-7.99, 0.0, 0.0], [0.0, 0.0, 60.48]], "symbols": "Ga As Ga As Ga As Ga As Ga As Ga As Ga As Ga As Ga As Ga As Ga As Ga As Ga As Ga As Ga As Ga As Ga As Ga As Ga As Ga As Ga As Ga As Ga As Ga As Bi O O Al O O Al Al O O O Al Bi O O O O Bi Al O O Al Al O O O Al Bi O O O O Bi Al O O Al Al O O O Al Bi O O O O Bi Al O O Al Al O O O Al Bi O O O O Bi Al O O Al Al O O O Al O O Bi", "substrate_atoms": 48, "positions_from_the_learned_potential_A": [[-2.0, 2.42, 8.39], [-4.0, 1.23, 7.72], [-4.0, 0.01, 9.88], [-2.0, 4.25, 9.98], [-2.0, 2.81, 11.98], [-4.0, 1.39, 11.94], [-3.99, 0.0, 13.96], [-2.0, 4.24, 13.96], [-2.0, 2.82, 15.96], [-3.99, 1.41, 15.96], [-3.99, 0.0, 17.95], [-2.0, 4.24, 17.95], [-2.0, 2.82, 19.95], [-3.99, 1.41, 19.95], [-3.99, 0.0, 21.95], [-2.0, 4.24, 21.95], [-2.0, 2.82, 23.94], [-3.99, 1.41, 23.94], [-4.01, 0.04, 26.0], [-2.02, 4.25, 25.9], [-2.03, 2.8, 27.86], [-4.02, 1.37, 28.09], [-4.1, 5.36, 30.04], [-1.94, 4.25, 29.76], [-6.0, 2.42, 8.39], [-0.01, 1.23, 7.72], [-0.0, 0.01, 9.88], [-6.0, 4.25, 9.98], [-5.99, 2.81, 11.98], [-0.0, 1.39, 11.94], [-7.99, 0.0, 13.96], [-5.99, 4.24, 13.96], [-5.99, 2.82, 15.96], [0.0, 1.41, 15.96], [0.0, 0.0, 17.95], [-5.99, 4.24, 17.95], [-5.99, 2.82, 19.95], [-7.99, 1.41, 19.95], [-7.99, 0.0, 21.95], [-5.99, 4.24, 21.95], [-5.99, 2.82, 23.94], [0.0, 1.41, 23.94], [-7.97, 5.62, 25.91], [-5.97, 4.22, 25.96], [-5.94, 2.89, 28.05], [-7.95, 1.48, 27.83], [-7.85, 5.34, 29.39], [-6.1, 3.99, 30.26], [-6.55, 1.97, 52.76], [-5.65, 3.74, 52.52], [-5.31, 0.86, 51.58], [-5.82, 4.87, 51.21], [-7.62, 4.93, 50.89], [-7.74, 2.13, 50.98], [-0.53, 0.65, 50.03], [-0.55, 3.54, 50.04], [-4.87, 4.42, 49.81], [-1.65, 2.08, 49.59], [-1.77, 4.9, 49.67], [-3.4, 4.8, 48.92], [-5.75, 2.17, 48.91], [-7.49, 3.49, 48.52], [-7.49, 0.67, 48.51], [-3.54, 0.61, 47.88], [-3.46, 3.43, 47.78], [-1.92, 1.98, 47.47], [-7.27, 4.91, 47.44], [-5.6, 4.87, 46.85], [-5.59, 2.05, 46.74], [-4.49, 3.52, 46.18], [-4.5, 0.58, 46.18], [-0.5, 4.86, 46.18], [-3.4, 2.05, 45.62], [-3.39, 4.87, 45.49], [-1.71, 4.87, 44.91], [-7.08, 2.04, 44.89], [-5.51, 3.47, 44.52], [-5.5, 0.64, 44.52], [-1.52, 0.64, 43.84], [-1.52, 3.47, 43.84], [-3.08, 2.05, 43.47], [-5.7, 4.87, 43.45], [-7.38, 4.87, 42.87], [-7.39, 2.05, 42.75], [-0.5, 0.58, 42.18], [-0.49, 3.52, 42.19], [-4.49, 4.88, 42.18], [-1.59, 2.05, 41.62], [-1.6, 4.87, 41.49], [-3.28, 4.87, 40.92], [-5.9, 2.05, 40.9], [-7.48, 3.46, 40.52], [-7.48, 0.63, 40.52], [-3.47, 0.63, 39.85], [-3.48, 3.46, 39.85], [-1.9, 2.06, 39.48], [-7.28, 4.87, 39.45], [-5.6, 4.87, 38.88], [-5.59, 2.05, 38.75], [-4.49, 3.52, 38.19], [-4.5, 0.58, 38.2], [-0.5, 4.86, 38.19], [-3.42, 2.04, 37.58], [-3.4, 4.87, 37.52], [-1.73, 4.84, 36.95], [-7.06, 2.1, 36.9], [-5.47, 3.48, 36.49], [-5.53, 0.65, 36.56], [-1.52, 0.61, 35.86], [-1.54, 3.45, 35.84], [-3.22, 1.96, 35.46], [-5.61, 4.92, 35.43], [-7.26, 4.85, 34.69], [-7.35, 2.04, 34.77], [-0.47, 0.58, 34.35], [-0.49, 3.47, 34.34], [-4.17, 5.16, 34.49], [-1.31, 1.99, 33.48], [-1.42, 4.87, 33.44], [-3.22, 4.79, 33.08], [-3.66, 0.32, 31.8], [-3.58, 3.18, 32.51], [-2.22, 2.0, 31.56]], "relaxed_positions_A": [[-2.0, 2.42, 8.39], [-4.0, 1.23, 7.72], [-4.0, 0.01, 9.88], [-2.0, 4.25, 9.98], [-2.0, 2.81, 11.98], [-4.0, 1.39, 11.94], [-3.99, 0.0, 13.96], [-2.0, 4.24, 13.96], [-2.0, 2.82, 15.96], [-3.99, 1.41, 15.96], [-3.99, 0.0, 17.95], [-2.0, 4.24, 17.95], [-2.0, 2.82, 19.95], [-3.99, 1.41, 19.95], [-3.99, 0.0, 21.95], [-2.0, 4.24, 21.95], [-2.0, 2.82, 23.94], [-3.99, 1.41, 23.94], [-4.0, 0.04, 25.99], [-2.01, 4.24, 25.92], [-2.02, 2.79, 27.88], [-4.02, 1.37, 28.08], [-4.09, 5.36, 30.0], [-1.92, 4.26, 29.78], [-6.0, 2.42, 8.39], [-0.01, 1.23, 7.72], [-0.0, 0.01, 9.88], [-6.0, 4.25, 9.98], [-5.99, 2.81, 11.98], [-0.0, 1.39, 11.94], [-7.99, 0.0, 13.96], [-5.99, 4.24, 13.96], [-5.99, 2.82, 15.96], [0.0, 1.41, 15.96], [0.0, 0.0, 17.95], [-5.99, 4.24, 17.95], [-5.99, 2.82, 19.95], [-7.99, 1.41, 19.95], [-7.99, 0.0, 21.95], [-5.99, 4.24, 21.95], [-5.99, 2.82, 23.94], [0.0, 1.41, 23.94], [-7.97, 5.62, 25.91], [-5.96, 4.23, 25.96], [-5.94, 2.89, 28.02], [-7.94, 1.48, 27.85], [-7.82, 5.33, 29.41], [-6.06, 3.97, 30.24], [-6.57, 1.98, 52.74], [-5.67, 3.75, 52.51], [-5.33, 0.87, 51.57], [-5.84, 4.88, 51.2], [-7.64, 4.94, 50.87], [-7.76, 2.14, 50.97], [-0.55, 0.66, 50.01], [-0.57, 3.55, 50.03], [-4.88, 4.43, 49.79], [-1.66, 2.09, 49.58], [-1.79, 4.91, 49.66], [-3.42, 4.81, 48.91], [-5.77, 2.18, 48.9], [-7.5, 3.5, 48.51], [-7.51, 0.67, 48.5], [-3.55, 0.62, 47.87], [-3.47, 3.44, 47.77], [-1.94, 1.99, 47.46], [-7.28, 4.92, 47.43], [-5.62, 4.88, 46.84], [-5.61, 2.06, 46.73], [-4.51, 3.53, 46.17], [-4.51, 0.59, 46.17], [-0.52, 4.87, 46.17], [-3.42, 2.06, 45.61], [-3.41, 4.88, 45.48], [-1.73, 4.88, 44.9], [-7.09, 2.05, 44.88], [-5.52, 3.48, 44.51], [-5.52, 0.65, 44.51], [-1.54, 0.65, 43.83], [-1.53, 3.48, 43.83], [-3.1, 2.06, 43.46], [-5.72, 4.88, 43.44], [-7.4, 4.88, 42.86], [-7.41, 2.06, 42.74], [-0.51, 0.59, 42.17], [-0.51, 3.53, 42.18], [-4.51, 4.89, 42.17], [-1.61, 2.06, 41.61], [-1.61, 4.88, 41.48], [-3.3, 4.88, 40.91], [-5.92, 2.06, 40.89], [-7.49, 3.47, 40.51], [-7.49, 0.64, 40.51], [-3.49, 0.64, 39.84], [-3.49, 3.47, 39.84], [-1.92, 2.06, 39.46], [-7.3, 4.88, 39.44], [-5.62, 4.88, 38.87], [-5.61, 2.06, 38.74], [-4.51, 3.53, 38.18], [-4.51, 0.59, 38.19], [-0.52, 4.87, 38.18], [-3.42, 2.05, 37.58], [-3.41, 4.88, 37.51], [-1.75, 4.85, 36.93], [-7.08, 2.1, 36.87], [-5.49, 3.49, 36.49], [-5.54, 0.66, 36.55], [-1.52, 0.62, 35.86], [-1.55, 3.46, 35.84], [-3.22, 1.96, 35.43], [-5.62, 4.93, 35.42], [-7.27, 4.87, 34.69], [-7.35, 2.05, 34.75], [-0.48, 0.59, 34.34], [-0.51, 3.48, 34.33], [-4.17, 5.18, 34.49], [-1.33, 2.0, 33.49], [-1.44, 4.87, 33.45], [-3.24, 4.78, 33.06], [-3.7, 0.31, 31.78], [-3.6, 3.16, 32.55], [-2.25, 2.0, 31.55]], "largest_force_eV_per_A": 0.053}, "run_times": ["structure search with the learned potential PET-MAD and D3 (123 atoms): 571 s on 16 vCPUs (AMD EPYC).", "r²SCAN+rVV10 potentials and edges of a bulk crystal in our DFT code, 2 runs (2 to 30 atoms): 7 to 9 s each on 16 vCPUs (AMD EPYC, Intel Xeon).", "HSE06 band edges of a bulk crystal in our DFT code (2 atoms): 11 s on 16 vCPUs (Intel Xeon).", "HSE06 band edges of a bulk crystal in our DFT code (30 atoms): 16 s on 60 vCPUs (AMD EPYC).", "r²SCAN+rVV10 relaxation of a slab in our DFT code, 3 runs (48 to 123 atoms): 41 to 690 s each on 16 vCPUs (AMD EPYC, Intel Xeon).", "r²SCAN+rVV10 single point of a slab in our DFT code, 3 runs (48 to 123 atoms): 50 to 213 s each on 16 vCPUs (AMD EPYC, Intel Xeon)."]}